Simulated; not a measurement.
{"material": "P6₃/mmc Sr(10-10) on I4/mmm Ba₂ZrO₄(001)", "family": "metals on semiconductors and insulators", "design": {"substrate": "Ba2ZrO4", "film": "Sr", "fit": 1}, "method": "One abrupt interface between two stoichiometric slabs in vacuum, at 0 K, with the film strained to the substrate. Indices are on the axes of each space group's standard setting. Each crystal was relaxed beforehand in r²SCAN+rVV10 in VASP. The learned potential PET-MAD ranked its faces and endings, and with D3 chose the arrangement, and but for magnetic metals and some other magnets set the film's thinning and inner displacements and each slab's far face, which DFT holds as they are. r²SCAN+rVV10 in our DFT code (PAW, 480 eV, dipole correction) relaxed up to 6 Å on each side of the interface, and the same atoms of each slab alone, for up to three pairs of endings. The values are those of the pair with the highest work of separation less the cost of its two cuts, which is the potential's less what the bare slabs gain in DFT. Band edges are those of the unstrained bulk crystals in HSE06, plus any spin–orbit shift from r²SCAN in VASP, lined up by the atoms' potentials in each slab's middle, and followed to the interface along any field there.", "check_against_measurements": {"summary": "The barriers were compared with published measurements on 249 pairs, whatever face was measured and with a pair's two barriers related by its measured gap, and were 0.45 eV off for electrons and 0.53 for holes (root mean square), with the largest misses on wide gaps. Their differences between two substrates under one metal beat predicting none, though for electrons only narrowly without the gaps of over 5 eV, but those between two metals on one substrate didn't: they were 0.44 eV off against 0.38, though 70% of those measured at 0.2 eV or more had the right sign. The works were compared with those of 62 pairs, mostly from liquid drops on ceramics or glass and then raised by 28% (the median by which the solid metals' calculated surface energies exceed their liquids' measured surface tensions), and were 0.76 J/m² too high on average, most of all on nitrides, SiC and diamond, and their differences were worse than predicting none (1.04 against 0.54 J/m²). The dipole is unchecked. Where two metals' barriers were calculated to differ by 0.65 eV or more, the measured difference was typically a third of that, so a ranking of metals is the calculation's, and may not hold in real contacts. The 25 electron barriers that were calculated at 0.6 eV or less, with 1.5 eV or more for holes, were 0.5 eV too low on average. About a fifth of the library was added after this comparison: most of its magnets, ordered alloys and semimetals, every crystal of over 24 atoms, and those with Pr, Nd or a noble gas. Eleven electron barriers with those metals, seven of them Cr's, were then 0.77 eV off, or 0.43 without Cr on BN, which was 2.2 eV too low. Three more were stopped unfinished.", "properties": {"electron barrier": {"bar": "missed, with an error in a change of substrate of 0.63 eV, against a bar of 0.40 and 1.31 for predicting no change", "least_change_taken_as_resolved": "0.65 eV"}, "hole barrier": {"bar": "missed, with an error in a change of substrate of 0.80 eV, against a bar of 0.40 and 1.71 for predicting no change", "least_change_taken_as_resolved": "0.8 eV"}}, "failed": {"a barrier's change between two metals on one substrate": "an error of 0.44 eV, against a bar of 0.40 and 0.38 for predicting no change", "work of separation": "an error in a change of 1.04 J/m², against a bar of 0.45 and 0.54 for predicting no change"}}, "known_limit": "Against measurements of liquid metals on crystals with a gap, this method's works of separation did worse than predicting no change. They are those of ideal, clean faces, and can be many times the measured ones, above all on diamond, SiC and nitrides. Our DFT code often warns that a k-mesh, which is shifted off Γ, lacks the crystal's symmetry. For 107 bulk crystals with that warning, the HSE06 gaps were within 0.1 eV of VASP's. Its effect on the slabs is untested.", "warnings": ["Nothing tests how far the two crystals would react in time, or whether this interface could be grown. Other faces, endings or oxygen contents can give very different values."], "caution": "Some of these results are doubtful; see the notes after them.", "substrate": {"formula": "Ba2ZrO4", "space_group": "I4/mmm", "lattice_lengths_A": [4.182, 4.182, 13.431], "face": "(001)", "cells_in_the_ending": 1, "outer_planes_before_relaxing": "BaO, ZrO₂ at 2.1 Å", "on_the_relaxed_bare_face": "each element's outermost atom lies at a depth of 0.0 Å for O, 0.1 Å for Ba and 2.1 Å for Zr", "hse06_gap_eV": 4.61, "r2scan_rvv10_gap_without_spin_orbit_coupling_eV": 3.61, "spin_orbit_coupling_included": true, "bare_ionisation_energy_eV": 4.76, "bare_electron_affinity_eV": 0.15}, "film": {"formula": "Sr", "space_group": "P6_3/mmc", "lattice_lengths_A": [4.275, 4.275, 7.102], "face": "(10-10)", "cells_in_the_ending": 1, "outer_planes_before_relaxing": "Sr, Sr at 1.2 Å", "note": "The lattice lengths are the unstrained crystal's, and the bare levels the strained film's.", "bare_work_function_eV": 2.64}, "fit": "3 cells of Sr(10-10) on 5 of Ba₂ZrO₄(001), with [1-210] along [010], in 87.4 Å² and 129 atoms; the film is strained by −1.9% and −2.2% in the plane and +1.0% along its normal", "values": {"electron_barrier_eV": 0.52, "hole_barrier_eV": 4.09, "work_of_separation_J_per_m2": 0.7, "shortest_distance_across_A": 2.42, "interface_dipole_eV": 1.98}, "standard_errors": {}, "definitions": {"electron_barrier_eV": "The substrate's conduction edge less the Fermi level.", "hole_barrier_eV": "The Fermi level less the substrate's valence edge.", "work_of_separation_J_per_m2": "The energy to part the interface into two relaxed slabs, with the film still strained.", "shortest_distance_across_A": "The shortest distance between an atom of the substrate and one of the film.", "interface_dipole_eV": "How far joining raises the film's levels against the substrate's, from where a common vacuum level puts them."}, "search": ["the learned potential PET-MAD, with D3's dispersion, relaxed 32 placings, and has a work of separation of 0.70 J/m² for this one", "Ba₂ZrO₄ ends, before relaxing and in one cell of its face, in BaO, ZrO₂ at 2.1 Å", "Sr ends, before relaxing and in one cell of its face, in Sr, Sr at 1.2 Å"], "other_endings": [], "bonding": "shortest distance across 2.42 Å (Sr–O, the film's atom first); contacts within 1.17 times their covalent radii and 0.7 Å of both atoms' shortest: Sr–O 3.4 per nm² at 2.42–2.43 Å, Sr–Ba 3.4 per nm² at 4.48–4.58 Å", "structure": {"cell_A": [[4.182, 0.0, 0.0], [0.0, 20.908, 0.0], [0.0, 0.0, 46.08]], "symbols": "O Ba Zr O O Ba O O Ba Zr O O Ba O O Ba Zr O O Ba O O Ba Zr O O Ba O O Ba Zr O O Ba O O Ba Zr O O Ba O O Ba Zr O O Ba O O Ba Zr O O Ba O O Ba Zr O O Ba O O Ba Zr O O Ba O O Ba Zr O O Ba O O Ba Zr O O Ba O O Ba Zr O O Ba O O Ba Zr O O Ba O O Ba Zr O O Ba O Sr Sr Sr Sr Sr Sr Sr Sr Sr Sr Sr Sr Sr Sr Sr Sr Sr Sr Sr Sr Sr Sr Sr Sr", "substrate_atoms": 105, "positions_from_the_learned_potential_A": [[4.17, 0.0, 6.58], [2.09, 2.09, 6.69], [4.18, 0.0, 8.64], [2.09, 20.91, 8.64], [4.18, 2.09, 8.65], [2.09, 2.09, 10.65], [4.18, 0.01, 10.79], [2.09, 2.09, 13.25], [0.0, 0.0, 13.39], [2.09, 2.09, 15.37], [0.0, 2.09, 15.37], [2.09, 0.0, 15.37], [0.0, 0.0, 17.36], [2.09, 2.09, 17.49], [0.0, 0.11, 20.09], [2.09, 2.08, 20.12], [0.0, 20.9, 22.19], [2.09, 0.01, 22.24], [0.0, 2.09, 22.43], [2.09, 2.09, 24.18], [4.18, 20.66, 24.36], [4.17, 4.19, 6.58], [2.09, 6.28, 6.69], [4.18, 4.18, 8.64], [2.09, 4.18, 8.64], [4.18, 6.27, 8.65], [2.09, 6.27, 10.65], [4.18, 4.19, 10.79], [2.09, 6.27, 13.25], [0.0, 4.18, 13.39], [2.09, 6.27, 15.37], [0.0, 6.27, 15.37], [2.09, 4.18, 15.37], [0.0, 4.18, 17.36], [2.09, 6.27, 17.49], [0.0, 4.06, 20.1], [2.09, 6.25, 20.07], [0.0, 4.19, 22.19], [2.09, 4.16, 22.24], [0.0, 6.26, 22.02], [2.1, 6.46, 23.99], [0.0, 4.42, 24.36], [4.17, 8.37, 6.58], [2.09, 10.46, 6.69], [4.18, 8.37, 8.64], [2.09, 8.36, 8.64], [4.18, 10.46, 8.65], [2.09, 10.45, 10.65], [4.18, 8.37, 10.79], [2.09, 10.45, 13.25], [0.0, 8.36, 13.39], [2.09, 10.45, 15.37], [0.0, 10.45, 15.37], [2.09, 8.36, 15.37], [0.0, 8.36, 17.36], [2.09, 10.45, 17.49], [0.0, 8.38, 19.92], [2.1, 10.48, 20.05], [0.0, 8.37, 22.01], [2.09, 8.36, 22.01], [4.18, 10.46, 22.12], [2.09, 10.34, 24.02], [0.01, 8.34, 24.07], [4.17, 12.55, 6.58], [2.09, 14.64, 6.69], [4.18, 12.55, 8.64], [2.09, 12.54, 8.64], [4.18, 14.64, 8.65], [2.09, 14.64, 10.65], [4.18, 12.55, 10.79], [2.09, 14.64, 13.25], [0.0, 12.54, 13.39], [2.09, 14.64, 15.37], [0.0, 14.64, 15.37], [2.09, 12.54, 15.37], [0.0, 12.54, 17.36], [2.09, 14.64, 17.49], [0.0, 12.54, 20.05], [2.09, 14.61, 20.05], [0.0, 12.54, 22.14], [2.09, 12.54, 22.21], [4.18, 14.62, 22.12], [2.09, 14.74, 24.02], [0.0, 12.54, 24.33], [4.17, 16.73, 6.58], [2.09, 18.82, 6.69], [4.18, 16.73, 8.64], [2.09, 16.72, 8.64], [4.18, 18.82, 8.65], [2.09, 18.82, 10.65], [4.18, 16.73, 10.79], [2.09, 18.82, 13.25], [0.0, 16.73, 13.39], [2.09, 18.82, 15.37], [0.0, 18.82, 15.37], [2.09, 16.73, 15.37], [0.0, 16.73, 17.36], [2.09, 18.82, 17.49], [4.18, 16.68, 19.92], [2.09, 18.84, 20.07], [0.0, 16.71, 22.01], [2.09, 16.71, 22.01], [4.18, 18.82, 22.01], [2.1, 18.62, 23.99], [4.18, 16.75, 24.07], [0.01, 9.06, 39.5], [2.1, 12.55, 38.23], [2.09, 9.06, 35.85], [0.01, 12.55, 34.52], [0.01, 9.06, 32.06], [2.1, 12.54, 30.53], [2.1, 8.8, 28.2], [0.0, 12.53, 26.71], [0.01, 2.09, 39.5], [2.1, 5.58, 38.23], [2.09, 2.09, 35.85], [0.01, 5.58, 34.52], [0.01, 2.09, 32.06], [2.09, 5.58, 30.66], [2.1, 2.09, 28.71], [0.01, 4.82, 26.71], [0.01, 16.03, 39.5], [2.1, 19.52, 38.23], [2.09, 16.03, 35.85], [0.01, 19.52, 34.52], [0.01, 16.03, 32.06], [2.1, 19.51, 30.66], [2.11, 16.27, 28.21], [0.01, 20.26, 26.71]], "relaxed_positions_A": [[4.17, 0.0, 6.58], [2.09, 2.09, 6.69], [4.18, 0.0, 8.64], [2.09, 20.91, 8.64], [4.18, 2.09, 8.65], [2.09, 2.09, 10.65], [4.18, 0.01, 10.79], [2.09, 2.09, 13.25], [0.0, 0.0, 13.39], [2.09, 2.09, 15.37], [0.0, 2.09, 15.37], [2.09, 0.0, 15.37], [0.0, 0.0, 17.36], [2.09, 2.09, 17.49], [0.0, 0.1, 20.06], [2.09, 2.09, 20.16], [0.0, 20.89, 22.19], [2.09, 0.0, 22.2], [0.0, 2.09, 22.37], [2.09, 2.09, 24.2], [4.18, 20.66, 24.32], [4.17, 4.19, 6.58], [2.09, 6.28, 6.69], [4.18, 4.18, 8.64], [2.09, 4.18, 8.64], [4.18, 6.27, 8.65], [2.09, 6.27, 10.65], [4.18, 4.19, 10.79], [2.09, 6.27, 13.25], [0.0, 4.18, 13.39], [2.09, 6.27, 15.37], [0.0, 6.27, 15.37], [2.09, 4.18, 15.37], [0.0, 4.18, 17.36], [2.09, 6.27, 17.49], [0.0, 4.08, 20.06], [2.09, 6.23, 20.1], [0.0, 4.19, 22.19], [2.09, 4.17, 22.2], [0.0, 6.27, 22.0], [2.09, 6.46, 24.02], [0.0, 4.42, 24.32], [4.17, 8.37, 6.58], [2.09, 10.46, 6.69], [4.18, 8.37, 8.64], [2.09, 8.36, 8.64], [4.18, 10.46, 8.65], [2.09, 10.45, 10.65], [4.18, 8.37, 10.79], [2.09, 10.45, 13.25], [0.0, 8.36, 13.39], [2.09, 10.45, 15.37], [0.0, 10.45, 15.37], [2.09, 8.36, 15.37], [0.0, 8.36, 17.36], [2.09, 10.45, 17.49], [0.0, 8.38, 19.89], [2.09, 10.49, 20.09], [0.0, 8.37, 22.0], [2.09, 8.37, 21.99], [4.18, 10.46, 22.08], [2.09, 10.33, 24.06], [0.0, 8.35, 24.04], [4.17, 12.55, 6.58], [2.09, 14.64, 6.69], [4.18, 12.55, 8.64], [2.09, 12.54, 8.64], [4.18, 14.64, 8.65], [2.09, 14.64, 10.65], [4.18, 12.55, 10.79], [2.09, 14.64, 13.25], [0.0, 12.54, 13.39], [2.09, 14.64, 15.37], [0.0, 14.64, 15.37], [2.09, 12.54, 15.37], [0.0, 12.54, 17.36], [2.09, 14.64, 17.49], [0.0, 12.54, 20.01], [2.09, 14.6, 20.09], [0.0, 12.54, 22.15], [2.09, 12.54, 22.18], [4.18, 14.62, 22.08], [2.09, 14.75, 24.06], [0.0, 12.54, 24.3], [4.17, 16.73, 6.58], [2.09, 18.82, 6.69], [4.18, 16.73, 8.64], [2.09, 16.72, 8.64], [4.18, 18.82, 8.65], [2.09, 18.82, 10.65], [4.18, 16.73, 10.79], [2.09, 18.82, 13.25], [0.0, 16.73, 13.39], [2.09, 18.82, 15.37], [0.0, 18.82, 15.37], [2.09, 16.73, 15.37], [0.0, 16.73, 17.36], [2.09, 18.82, 17.49], [4.18, 16.7, 19.89], [2.09, 18.85, 20.1], [0.0, 16.71, 22.0], [2.09, 16.72, 21.99], [4.18, 18.82, 22.0], [2.09, 18.62, 24.02], [4.18, 16.74, 24.04], [0.01, 9.05, 39.54], [2.1, 12.54, 38.27], [2.09, 9.05, 35.89], [0.0, 12.54, 34.56], [0.0, 9.06, 32.1], [2.09, 12.54, 30.55], [2.1, 8.81, 28.27], [0.0, 12.54, 26.72], [0.01, 2.08, 39.54], [2.1, 5.57, 38.27], [2.09, 2.09, 35.89], [0.0, 5.57, 34.56], [0.0, 2.09, 32.1], [2.09, 5.58, 30.69], [2.1, 2.09, 28.78], [0.0, 4.77, 26.73], [0.01, 16.02, 39.54], [2.1, 19.51, 38.27], [2.09, 16.02, 35.89], [0.0, 19.51, 34.56], [0.0, 16.03, 32.1], [2.09, 19.5, 30.69], [2.11, 16.27, 28.27], [0.0, 20.32, 26.72]], "largest_force_eV_per_A": 0.04}, "notes_on_the_results": {"warnings": ["The slab of Ba₂ZrO₄ carries a field, by which its levels are put 0.17 eV lower at the interface than in its middle. The values are less sure for that."]}, "run_times": ["structure search with the learned potential PET-MAD and D3 (129 atoms): 165 s on 16 vCPUs (Intel Xeon).", "r²SCAN+rVV10 potentials and edges of a bulk crystal in our DFT code (7 atoms): 8 s on 16 vCPUs (AMD EPYC).", "HSE06 band edges of a bulk crystal in our DFT code (7 atoms): 9 s on 16 vCPUs (AMD EPYC).", "r²SCAN+rVV10 relaxation of a slab in our DFT code, 2 runs (24 to 129 atoms): 46 to 2,957 s each on 16 vCPUs (AMD EPYC).", "r²SCAN+rVV10 single point of a slab in our DFT code, 2 runs (24 to 129 atoms): 91 to 3,317 s each on 16 vCPUs (AMD EPYC, Intel Xeon).", "r²SCAN+rVV10 relaxation of a slab in our DFT code (105 atoms): 168 s on 16 vCPUs (AMD EPYC).", "r²SCAN+rVV10 single point of a slab in our DFT code (105 atoms): 121 s on 16 vCPUs (AMD EPYC)."]}